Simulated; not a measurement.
{"material": "6H SiC(0001)B on P4₂/nmc HfO₂(101)", "family": "junctions of semiconductors and insulators", "design": {"substrate": "HfO2 P4_2/nmc", "film": "SiC 6H", "fit": 1}, "method": "One abrupt interface between two stoichiometric slabs in vacuum, at 0 K, with the film strained to the substrate. Indices are on the axes of each space group's standard setting. Each crystal was relaxed beforehand in r²SCAN+rVV10 in VASP. The learned potential PET-MAD ranked its faces and endings, and with D3 chose the arrangement, and but for magnetic metals and some other magnets set the film's thinning and inner displacements and each slab's far face, which DFT holds as they are. r²SCAN+rVV10 in our DFT code (PAW, 480 eV, dipole correction) relaxed up to 6 Å on each side of the interface, and the same atoms of each slab alone, for up to three pairs of endings. The values are those of the pair with the highest work of separation less the cost of its two cuts, which is the potential's less what the bare slabs gain in DFT. Band edges are those of the unstrained bulk crystals in HSE06, plus any spin–orbit shift from r²SCAN in VASP, lined up by the atoms' potentials in each slab's middle, and followed to the interface along any field there.", "check_against_measurements": {"summary": "The valence offsets were compared with published measurements on 103 pairs, whatever face was measured, and the conduction offsets on 40, many of them derived from measured gaps. They were 0.91 and 0.93 eV off (root mean square). Half of the valence offsets were within 0.38 eV, but 19 missed by over 1 eV, and the worst by 3.9 eV. Sorted afterwards, those with a face that is said to be made neutral by a partly filled plane, or with a warning of a field, did no better than predicting no change, and those with a gap of over 6 eV were about 1.2 eV off. The work and the dipole are unchecked. About a fifth of the library was added after this comparison: most of its magnets, ordered alloys and semimetals, every crystal of over 24 atoms, and those with Pr, Nd or a noble gas.", "properties": {"valence offset": {"bar": "missed, with a mean error in a change of 0.92 eV, against a bar of 0.35 and 1.76 for predicting no change", "least_change_taken_as_resolved": "0.95 eV"}, "conduction offset": {"bar": "missed, with a mean error in a change of 0.70 eV, against a bar of 0.35 and 1.42 for predicting no change", "least_change_taken_as_resolved": "0.95 eV"}}}, "warnings": ["Nothing tests how far the two crystals would react in time, or whether this interface could be grown. Other faces, endings or oxygen contents can give very different values."], "caution": "Some of these results are doubtful; see the notes after them.", "substrate": {"formula": "HfO2", "space_group": "P4_2/nmc", "lattice_lengths_A": [3.564, 3.564, 5.152], "face": "(101)", "cells_in_the_ending": 1, "outer_planes_before_relaxing": "O₂, Hf₂ at 0.9 Å, O₂ at 1.6 Å, O₂ at 3.1 Å", "on_the_relaxed_bare_face": "each element's outermost atom lies at a depth of 0.0 Å for O and 0.8 Å for Hf", "hse06_gap_eV": 6.3, "r2scan_rvv10_gap_without_spin_orbit_coupling_eV": 5.16, "spin_orbit_coupling_included": true, "bare_ionisation_energy_eV": 8.32, "bare_electron_affinity_eV": 2.01}, "film": {"formula": "SiC", "space_group": "P6_3mc (6H)", "lattice_lengths_A": [3.074, 3.074, 15.086], "face": "(0001)B", "cells_in_the_ending": 4, "outer_planes_before_relaxing": "C₃, Si₄ at 0.6 Å, C₄ at 2.5 Å", "on_the_relaxed_bare_face": "each element's outermost atom lies at a depth of 0.0 Å for C and 0.5 Å for Si", "note": "The lattice lengths are the unstrained crystal's, and the bare levels the strained film's.", "hse06_gap_eV": 2.91, "r2scan_rvv10_gap_without_spin_orbit_coupling_eV": 2.36, "spin_orbit_coupling_included": false, "bare_ionisation_energy_eV": 7.46, "bare_electron_affinity_eV": 4.55}, "fit": "8 cells of SiC(0001)B on 3 of HfO₂(101), with [11-20] along [10-1], in 67.0 Å² and 270 atoms; the film is strained by +1.9% and +0.4% in the plane and −0.2% along its normal", "values": {"valence_offset_eV": 1.78, "conduction_offset_eV": -1.61, "work_of_separation_J_per_m2": 2.25, "shortest_distance_across_A": 1.47, "interface_dipole_eV": 0.93, "alignment": "straddling (type I), with the lower conduction edge in SiC and the higher valence edge in SiC"}, "standard_errors": {}, "definitions": {"valence_offset_eV": "The film's valence edge less the substrate's.", "conduction_offset_eV": "The film's conduction edge less the substrate's.", "work_of_separation_J_per_m2": "The energy to part the interface into two relaxed slabs, with the film still strained.", "shortest_distance_across_A": "The shortest distance between an atom of the substrate and one of the film.", "interface_dipole_eV": "How far joining raises the film's levels against the substrate's, from where a common vacuum level puts them."}, "search": ["the learned potential PET-MAD, with D3's dispersion, relaxed 30 placings of 3 pairs of endings, and has a work of separation of 2.07 J/m² for this one", "HfO₂ ends, before relaxing and in one cell of its face, in O₂, Hf₂ at 0.9 Å, O₂ at 1.6 Å, O₂ at 3.1 Å", "SiC(0001)B is made neutral by a partly filled outer plane, and ends, before relaxing and in 4 cells of its face, in C₃, Si₄ at 0.6 Å, C₄ at 2.5 Å"], "other_endings": ["in the same DFT with SiC ending in Si, C₄ at 1.9 Å, Si₄ at 2.5 Å, which ranks 0.90 J/m² behind: valence offset +3.72 eV, conduction offset +0.33 eV, dipole +1.31 eV and work of separation 1.31 J/m², with a bare ionisation energy of 5.91 eV for SiC and Si–O nearest across (its joined cell's furthest atom, of Si, moved 2.12 Å; less sure, for states deep in a bare slab's gap, a rearranged joined cell and a rearranged bare slab)", "in the same DFT with SiC ending in Si, C₄ at 1.9 Å, Si₄ at 2.5 Å, which ranks 1.00 J/m² behind: valence offset +3.12 eV, conduction offset −0.27 eV, dipole +0.80 eV and work of separation 1.07 J/m², with a bare ionisation energy of 6.00 eV for SiC and Si–O nearest across (its joined cell's furthest atom, of Si, moved 2.02 Å; less sure, for a field in a slab, next to no gap in the joined cell, states deep in a bare slab's gap, a rearranged joined cell, a rearranged bare slab and the start of a reaction or of mixing)"], "bonding": "shortest distance across 1.47 Å (C–O, the film's atom first); contacts within 1.17 times their covalent radii and 0.7 Å of both atoms' shortest: C–O 1.5 per nm² at 1.47 Å, Si–O 4.5 per nm² at 1.84–1.92 Å, C–Hf 7.5 per nm² at 2.39–2.79 Å, Si–Hf 1.5 per nm² at 3.31 Å", "structure": {"cell_A": [[0.0, 6.265, 0.0], [-10.693, 0.0, 0.0], [0.0, 0.0, 56.0]], "symbols": "O O Hf Hf O O O O Hf Hf O O O O Hf Hf O O O O Hf Hf O O O O Hf Hf O O O O Hf Hf O O O O Hf Hf O O O O Hf Hf O O O O Hf Hf O O O O Hf Hf O O O O Hf Hf O O O O Hf Hf O O O O Hf Hf O O O O Hf Hf O O O O Hf Hf O O O O Hf Hf O O O O Hf Hf O O O O Hf Hf O O O O Hf Hf O O O O Hf Hf O O O O Hf Hf O O C Si Si Si Si C C C C Si Si Si Si C C C C Si Si Si Si C C C C Si Si Si Si C C C C Si Si Si Si C C C C Si Si Si Si C C C C Si Si Si Si C C C C Si Si Si Si C C C C Si Si Si Si C C C C Si Si Si Si C C C C Si Si Si Si C C C C Si Si Si Si C C C C Si Si Si Si C C C C Si Si Si Si C C C C Si Si Si Si C C C C Si Si Si Si C C C C Si Si Si Si C C C C Si Si Si Si C C C", "substrate_atoms": 126, "positions_from_the_learned_potential_A": [[-5.36, 5.68, 6.56], [-7.13, 2.24, 6.76], [-7.12, 4.52, 7.49], [-5.35, 1.3, 7.39], [-5.34, 3.64, 8.07], [-7.13, 0.11, 8.32], [-5.35, 1.51, 9.46], [-7.13, 4.26, 9.72], [-7.13, 0.28, 10.36], [-5.35, 3.38, 10.32], [-5.35, 5.68, 10.95], [-7.13, 2.15, 11.21], [-5.35, 3.57, 12.4], [-7.13, 0.02, 12.69], [-7.13, 2.3, 13.28], [-5.35, 5.43, 13.28], [-5.35, 1.45, 13.87], [-7.13, 4.17, 14.15], [-5.35, 5.59, 15.33], [-7.13, 2.05, 15.62], [-7.13, 4.33, 16.21], [-5.35, 1.2, 16.21], [-5.35, 3.47, 16.8], [-7.13, 6.2, 17.08], [-5.35, 1.36, 18.27], [-7.13, 4.08, 18.55], [-7.13, 0.09, 19.14], [-5.35, 3.22, 19.14], [-5.35, 5.5, 19.73], [-7.13, 1.96, 20.02], [-5.29, 3.34, 21.18], [-7.08, 6.04, 21.55], [-7.09, 1.97, 22.1], [-5.31, 5.17, 22.08], [-5.23, 1.26, 22.77], [-6.96, 3.85, 22.96], [-5.23, 5.35, 24.28], [-7.19, 1.28, 24.21], [-7.05, 4.21, 24.88], [-5.36, 1.04, 24.99], [-5.57, 3.04, 25.44], [-7.0, 5.94, 26.14], [-1.8, 5.68, 6.56], [-3.56, 2.24, 6.76], [-3.55, 4.52, 7.49], [-1.79, 1.3, 7.39], [-1.78, 3.64, 8.07], [-3.57, 0.11, 8.32], [-1.79, 1.51, 9.46], [-3.56, 4.26, 9.72], [-3.56, 0.28, 10.36], [-1.78, 3.38, 10.32], [-1.78, 5.68, 10.95], [-3.56, 2.15, 11.21], [-1.78, 3.57, 12.4], [-3.56, 0.02, 12.69], [-3.56, 2.3, 13.28], [-1.78, 5.43, 13.28], [-1.78, 1.45, 13.87], [-3.56, 4.17, 14.15], [-1.78, 5.59, 15.33], [-3.56, 2.05, 15.62], [-3.56, 4.33, 16.21], [-1.78, 1.2, 16.21], [-1.78, 3.47, 16.8], [-3.56, 6.2, 17.08], [-1.78, 1.36, 18.27], [-3.56, 4.08, 18.55], [-3.56, 0.09, 19.14], [-1.78, 3.22, 19.14], [-1.78, 5.5, 19.73], [-3.56, 1.96, 20.02], [-1.76, 3.41, 21.24], [-3.55, 6.11, 21.51], [-3.52, 2.09, 22.01], [-1.84, 5.26, 22.26], [-1.73, 1.34, 22.8], [-3.59, 3.9, 22.93], [-2.49, 5.71, 24.29], [-3.53, 1.91, 24.68], [-3.59, 4.0, 25.0], [-1.61, 1.23, 24.94], [-1.63, 3.47, 25.19], [-1.6, 5.56, 27.77], [-8.93, 5.68, 6.56], [-10.69, 2.24, 6.76], [-10.68, 4.52, 7.49], [-8.92, 1.3, 7.39], [-8.91, 3.64, 8.07], [-0.01, 0.11, 8.32], [-8.91, 1.51, 9.46], [-10.69, 4.26, 9.72], [-10.69, 0.28, 10.36], [-8.91, 3.38, 10.32], [-8.91, 5.68, 10.95], [-10.69, 2.15, 11.21], [-8.91, 3.57, 12.4], [0.0, 0.02, 12.69], [0.0, 2.3, 13.28], [-8.91, 5.43, 13.28], [-8.91, 1.45, 13.87], [0.0, 4.17, 14.15], [-8.91, 5.59, 15.33], [0.0, 2.05, 15.62], [0.0, 4.33, 16.21], [-8.91, 1.2, 16.21], [-8.91, 3.47, 16.8], [0.0, 6.2, 17.08], [-8.91, 1.36, 18.27], [0.0, 4.08, 18.55], [0.0, 0.09, 19.14], [-8.91, 3.22, 19.14], [-8.91, 5.5, 19.73], [0.0, 1.96, 20.02], [-8.97, 3.44, 21.23], [-0.11, 6.12, 21.48], [-10.66, 2.24, 22.04], [-9.03, 5.34, 22.04], [-8.96, 1.2, 22.41], [-0.04, 4.16, 23.02], [-8.77, 5.35, 24.19], [-10.49, 2.0, 24.33], [-10.37, 4.09, 25.09], [-8.99, 0.95, 25.2], [-8.56, 3.03, 25.44], [-0.15, 6.06, 25.43], [-0.67, 0.88, 49.44], [-5.22, 2.63, 48.34], [-2.25, 0.89, 48.34], [-5.22, 5.4, 48.35], [-2.44, 4.02, 47.77], [-1.57, 5.57, 47.52], [-4.23, 0.89, 47.98], [-1.57, 2.48, 47.52], [-4.21, 4.02, 47.52], [-1.57, 5.59, 45.64], [-4.24, 0.89, 45.83], [-1.56, 2.45, 45.64], [-4.25, 4.02, 45.64], [-6.03, 4.02, 45.07], [-3.37, 2.44, 45.1], [-6.01, 0.89, 45.1], [-3.37, 5.6, 45.1], [-6.02, 4.02, 43.19], [-3.35, 2.46, 43.19], [-6.02, 0.89, 43.19], [-3.35, 5.59, 43.19], [-1.56, 5.59, 42.56], [-4.24, 0.89, 42.56], [-1.56, 2.46, 42.56], [-4.24, 4.02, 42.56], [-1.56, 5.59, 40.68], [-4.23, 0.89, 40.68], [-1.56, 2.45, 40.68], [-4.23, 4.02, 40.68], [-5.11, 2.45, 40.06], [-2.44, 0.89, 40.06], [-5.11, 5.59, 40.06], [-2.44, 4.02, 40.06], [-5.11, 2.45, 38.17], [-2.44, 0.89, 38.17], [-5.11, 5.59, 38.17], [-2.44, 4.02, 38.17], [-6.0, 4.02, 37.55], [-3.32, 2.45, 37.55], [-6.0, 0.89, 37.55], [-3.32, 5.59, 37.55], [-6.0, 4.02, 35.66], [-3.33, 2.45, 35.66], [-6.0, 0.89, 35.66], [-3.33, 5.59, 35.66], [-5.12, 2.45, 35.03], [-2.44, 0.89, 35.03], [-5.12, 5.59, 35.03], [-2.44, 4.02, 35.03], [-5.12, 2.46, 33.15], [-2.45, 0.89, 33.15], [-5.12, 5.59, 33.15], [-2.45, 4.02, 33.15], [-1.56, 5.59, 32.53], [-4.24, 0.89, 32.54], [-1.57, 2.45, 32.53], [-4.24, 4.02, 32.52], [-1.57, 5.57, 30.65], [-4.23, 0.9, 30.65], [-1.59, 2.42, 30.63], [-4.22, 4.01, 30.62], [-6.02, 4.04, 30.0], [-3.37, 2.44, 30.01], [-6.04, 0.9, 30.08], [-3.36, 5.6, 30.03], [-5.9, 4.03, 28.1], [-3.35, 2.41, 28.05], [-5.95, 0.87, 28.23], [-3.41, 5.61, 28.12], [-4.29, 0.86, 27.42], [-1.57, 2.3, 27.57], [-4.11, 4.04, 27.46], [-6.01, 4.02, 49.44], [-10.57, 5.77, 48.34], [-7.6, 4.02, 48.34], [-10.57, 2.27, 48.35], [-7.79, 0.89, 47.77], [-6.92, 2.43, 47.52], [-9.58, 4.02, 47.98], [-6.92, 5.61, 47.52], [-9.56, 0.89, 47.52], [-6.91, 2.46, 45.64], [-9.59, 4.02, 45.83], [-6.91, 5.58, 45.64], [-9.59, 0.89, 45.64], [-0.68, 0.89, 45.07], [-8.71, 5.57, 45.1], [-0.66, 4.02, 45.1], [-8.71, 2.47, 45.1], [-0.68, 0.89, 43.19], [-8.7, 5.59, 43.19], [-0.68, 4.02, 43.19], [-8.7, 2.46, 43.19], [-6.91, 2.46, 42.56], [-9.58, 4.02, 42.56], [-6.91, 5.59, 42.56], [-9.58, 0.89, 42.56], [-6.9, 2.45, 40.68], [-9.58, 4.02, 40.68], [-6.9, 5.59, 40.68], [-9.58, 0.89, 40.68], [-10.46, 5.59, 40.06], [-7.79, 4.02, 40.06], [-10.46, 2.45, 40.06], [-7.79, 0.89, 40.06], [-10.46, 5.59, 38.17], [-7.79, 4.02, 38.17], [-10.46, 2.45, 38.17], [-7.79, 0.89, 38.17], [-0.65, 0.89, 37.55], [-8.67, 5.59, 37.55], [-0.65, 4.02, 37.55], [-8.67, 2.45, 37.55], [-0.65, 0.89, 35.66], [-8.67, 5.59, 35.66], [-0.65, 4.02, 35.66], [-8.67, 2.45, 35.66], [-10.46, 5.59, 35.03], [-7.79, 4.02, 35.03], [-10.46, 2.45, 35.03], [-7.79, 0.89, 35.03], [-10.47, 5.59, 33.15], [-7.79, 4.02, 33.15], [-10.47, 2.46, 33.15], [-7.79, 0.89, 33.15], [-6.91, 2.46, 32.52], [-9.59, 4.02, 32.53], [-6.91, 5.59, 32.54], [-9.58, 0.89, 32.53], [-6.92, 2.48, 30.64], [-9.61, 4.03, 30.65], [-6.92, 5.59, 30.66], [-9.58, 0.88, 30.65], [-0.66, 0.85, 30.05], [-8.7, 5.58, 30.05], [-0.72, 4.0, 30.05], [-8.7, 2.47, 30.04], [-0.61, 0.89, 28.15], [-8.76, 5.59, 28.16], [-0.72, 3.89, 28.16], [-8.84, 2.53, 28.15], [-9.71, 4.1, 27.56], [-6.94, 5.62, 27.56], [-9.51, 0.92, 27.51]], "relaxed_positions_A": [[-5.36, 5.68, 6.56], [-7.13, 2.24, 6.76], [-7.12, 4.52, 7.49], [-5.35, 1.3, 7.39], [-5.34, 3.64, 8.07], [-7.13, 0.11, 8.32], [-5.35, 1.51, 9.46], [-7.13, 4.26, 9.72], [-7.13, 0.28, 10.36], [-5.35, 3.38, 10.32], [-5.35, 5.68, 10.95], [-7.13, 2.15, 11.21], [-5.35, 3.57, 12.4], [-7.13, 0.02, 12.69], [-7.13, 2.3, 13.28], [-5.35, 5.43, 13.28], [-5.35, 1.45, 13.87], [-7.13, 4.17, 14.15], [-5.35, 5.59, 15.33], [-7.13, 2.05, 15.62], [-7.13, 4.33, 16.21], [-5.35, 1.2, 16.21], [-5.35, 3.47, 16.8], [-7.13, 6.2, 17.08], [-5.35, 1.36, 18.27], [-7.13, 4.08, 18.55], [-7.13, 0.09, 19.14], [-5.35, 3.22, 19.14], [-5.35, 5.5, 19.73], [-7.13, 1.96, 20.02], [-5.29, 3.35, 21.17], [-7.09, 6.05, 21.53], [-7.1, 1.97, 22.11], [-5.3, 5.18, 22.08], [-5.24, 1.25, 22.73], [-6.97, 3.86, 22.94], [-5.23, 5.36, 24.26], [-7.18, 1.27, 24.18], [-7.04, 4.24, 24.87], [-5.35, 1.05, 24.97], [-5.56, 3.04, 25.4], [-6.99, 5.97, 26.12], [-1.8, 5.68, 6.56], [-3.56, 2.24, 6.76], [-3.55, 4.52, 7.49], [-1.79, 1.3, 7.39], [-1.78, 3.64, 8.07], [-3.57, 0.11, 8.32], [-1.79, 1.51, 9.46], [-3.56, 4.26, 9.72], [-3.56, 0.28, 10.36], [-1.78, 3.38, 10.32], [-1.78, 5.68, 10.95], [-3.56, 2.15, 11.21], [-1.78, 3.57, 12.4], [-3.56, 0.02, 12.69], [-3.56, 2.3, 13.28], [-1.78, 5.43, 13.28], [-1.78, 1.45, 13.87], [-3.56, 4.17, 14.15], [-1.78, 5.59, 15.33], [-3.56, 2.05, 15.62], [-3.56, 4.33, 16.21], [-1.78, 1.2, 16.21], [-1.78, 3.47, 16.8], [-3.56, 6.2, 17.08], [-1.78, 1.36, 18.27], [-3.56, 4.08, 18.55], [-3.56, 0.09, 19.14], [-1.78, 3.22, 19.14], [-1.78, 5.5, 19.73], [-3.56, 1.96, 20.02], [-1.76, 3.41, 21.23], [-3.54, 6.11, 21.49], [-3.52, 2.09, 22.03], [-1.84, 5.28, 22.28], [-1.72, 1.31, 22.77], [-3.59, 3.93, 22.91], [-2.52, 5.73, 24.29], [-3.53, 1.92, 24.58], [-3.59, 4.01, 25.0], [-1.62, 1.25, 24.96], [-1.65, 3.47, 25.15], [-1.58, 5.57, 27.76], [-8.93, 5.68, 6.56], [-10.69, 2.24, 6.76], [-10.68, 4.52, 7.49], [-8.92, 1.3, 7.39], [-8.91, 3.64, 8.07], [-0.01, 0.11, 8.32], [-8.91, 1.51, 9.46], [-10.69, 4.26, 9.72], [-10.69, 0.28, 10.36], [-8.91, 3.38, 10.32], [-8.91, 5.68, 10.95], [-10.69, 2.15, 11.21], [-8.91, 3.57, 12.4], [0.0, 0.02, 12.69], [0.0, 2.3, 13.28], [-8.91, 5.43, 13.28], [-8.91, 1.45, 13.87], [0.0, 4.17, 14.15], [-8.91, 5.59, 15.33], [0.0, 2.05, 15.62], [0.0, 4.33, 16.21], [-8.91, 1.2, 16.21], [-8.91, 3.47, 16.8], [0.0, 6.2, 17.08], [-8.91, 1.36, 18.27], [0.0, 4.08, 18.55], [0.0, 0.09, 19.14], [-8.91, 3.22, 19.14], [-8.91, 5.5, 19.73], [0.0, 1.96, 20.02], [-8.96, 3.44, 21.23], [-0.11, 6.1, 21.45], [-10.67, 2.26, 22.05], [-9.02, 5.34, 22.05], [-8.97, 1.2, 22.43], [-0.03, 4.16, 23.01], [-8.76, 5.35, 24.18], [-10.51, 2.02, 24.34], [-10.37, 4.09, 25.09], [-9.0, 0.95, 25.16], [-8.55, 3.02, 25.39], [-0.16, 6.06, 25.37], [-0.66, 0.88, 49.45], [-5.22, 2.63, 48.35], [-2.24, 0.89, 48.35], [-5.22, 5.4, 48.35], [-2.44, 4.02, 47.78], [-1.57, 5.56, 47.53], [-4.23, 0.88, 47.99], [-1.57, 2.48, 47.53], [-4.2, 4.02, 47.53], [-1.56, 5.59, 45.65], [-4.24, 0.89, 45.84], [-1.56, 2.45, 45.65], [-4.24, 4.02, 45.65], [-6.02, 4.02, 45.08], [-3.36, 2.43, 45.11], [-6.0, 0.89, 45.11], [-3.36, 5.6, 45.11], [-6.02, 4.02, 43.2], [-3.35, 2.45, 43.2], [-6.02, 0.89, 43.2], [-3.35, 5.58, 43.2], [-1.56, 5.59, 42.57], [-4.23, 0.89, 42.57], [-1.56, 2.45, 42.57], [-4.23, 4.02, 42.57], [-1.55, 5.58, 40.68], [-4.22, 0.89, 40.68], [-1.55, 2.45, 40.68], [-4.22, 4.02, 40.68], [-5.11, 2.45, 40.06], [-2.44, 0.89, 40.06], [-5.11, 5.58, 40.06], [-2.44, 4.02, 40.06], [-5.11, 2.45, 38.17], [-2.43, 0.88, 38.17], [-5.11, 5.58, 38.17], [-2.43, 4.02, 38.17], [-5.99, 4.02, 37.56], [-3.32, 2.45, 37.56], [-5.99, 0.88, 37.56], [-3.32, 5.58, 37.56], [-5.99, 4.02, 35.67], [-3.32, 2.45, 35.67], [-5.99, 0.89, 35.67], [-3.32, 5.58, 35.67], [-5.11, 2.45, 35.04], [-2.44, 0.88, 35.04], [-5.11, 5.58, 35.04], [-2.44, 4.02, 35.04], [-5.12, 2.45, 33.15], [-2.44, 0.89, 33.15], [-5.12, 5.58, 33.15], [-2.44, 4.02, 33.15], [-1.56, 5.58, 32.54], [-4.23, 0.89, 32.54], [-1.56, 2.44, 32.53], [-4.23, 4.02, 32.53], [-1.56, 5.57, 30.65], [-4.22, 0.9, 30.66], [-1.58, 2.42, 30.63], [-4.21, 4.02, 30.63], [-6.01, 4.04, 29.99], [-3.36, 2.44, 30.01], [-6.02, 0.9, 30.07], [-3.35, 5.61, 30.02], [-5.87, 4.07, 28.1], [-3.34, 2.41, 28.05], [-5.93, 0.85, 28.23], [-3.38, 5.6, 28.12], [-4.26, 0.86, 27.42], [-1.56, 2.31, 27.53], [-4.09, 4.04, 27.45], [-6.01, 4.01, 49.45], [-10.56, 5.76, 48.35], [-7.59, 4.02, 48.35], [-10.56, 2.27, 48.35], [-7.78, 0.89, 47.78], [-6.91, 2.43, 47.53], [-9.58, 4.02, 47.99], [-6.91, 5.61, 47.53], [-9.55, 0.88, 47.53], [-6.91, 2.46, 45.65], [-9.58, 4.02, 45.84], [-6.91, 5.58, 45.65], [-9.59, 0.89, 45.65], [-0.68, 0.89, 45.08], [-8.71, 5.57, 45.11], [-0.66, 4.02, 45.11], [-8.71, 2.47, 45.11], [-0.67, 0.89, 43.2], [-8.69, 5.58, 43.2], [-0.67, 4.02, 43.2], [-8.69, 2.45, 43.2], [-6.9, 2.45, 42.57], [-9.58, 4.02, 42.57], [-6.9, 5.59, 42.57], [-9.58, 0.89, 42.57], [-6.9, 2.45, 40.68], [-9.57, 4.02, 40.68], [-6.9, 5.58, 40.68], [-9.57, 0.89, 40.68], [-10.46, 5.58, 40.06], [-7.78, 4.02, 40.06], [-10.46, 2.45, 40.06], [-7.78, 0.89, 40.06], [-10.45, 5.58, 38.17], [-7.78, 4.02, 38.17], [-10.45, 2.45, 38.17], [-7.78, 0.88, 38.17], [-0.64, 0.88, 37.56], [-8.66, 5.58, 37.56], [-0.64, 4.02, 37.56], [-8.66, 2.45, 37.56], [-0.65, 0.89, 35.67], [-8.67, 5.58, 35.67], [-0.65, 4.02, 35.67], [-8.67, 2.45, 35.67], [-10.46, 5.58, 35.04], [-7.78, 4.02, 35.04], [-10.46, 2.45, 35.04], [-7.78, 0.88, 35.04], [-10.46, 5.58, 33.15], [-7.79, 4.02, 33.15], [-10.46, 2.45, 33.15], [-7.79, 0.89, 33.15], [-6.9, 2.46, 32.53], [-9.58, 4.02, 32.54], [-6.9, 5.58, 32.54], [-9.57, 0.89, 32.54], [-6.91, 2.48, 30.64], [-9.6, 4.03, 30.65], [-6.91, 5.59, 30.65], [-9.57, 0.88, 30.65], [-0.65, 0.85, 30.03], [-8.69, 5.59, 30.05], [-0.71, 4.0, 30.04], [-8.69, 2.48, 30.03], [-0.61, 0.89, 28.14], [-8.76, 5.6, 28.16], [-0.71, 3.9, 28.15], [-8.85, 2.52, 28.14], [-9.69, 4.1, 27.53], [-6.94, 5.62, 27.55], [-9.51, 0.91, 27.49]], "largest_force_eV_per_A": 0.037}, "notes_on_the_results": {"warnings": ["The slab of SiC carries a field, by which its levels are put 0.15 eV higher at the interface than in its middle. The values are less sure for that.", "Alone, the slab of SiC has states deep in its gap, as a face that isn't fully reconstructed does. Its bare levels, the dipole and the work may therefore be far from a real surface's, and so may the line-up where the crystals hardly bond.", "The joined cell has rearranged, moving an atom of O in HfO₂ by 2.8 Å, and another search could end elsewhere.", "The crystals have begun to react or mix, and the values include that. These atoms have lost at least half of their shortest bonds to their own crystal, and are bonded to the other: 1 O of HfO₂ (from Hf to Si)."]}, "run_times": ["structure search with the learned potential PET-MAD and D3 (270 atoms): 1,049 s on 16 vCPUs (AMD EPYC).", "r²SCAN+rVV10 potentials and edges of a bulk crystal in our DFT code, 2 runs (6 to 12 atoms): 4 to 10 s each on 16 vCPUs (AMD EPYC).", "HSE06 band edges of a bulk crystal in our DFT code, 2 runs (6 to 12 atoms): 7 to 13 s each on 16 vCPUs (AMD EPYC, Intel Xeon).", "r²SCAN+rVV10 relaxation of a slab in our DFT code, 7 runs (126 to 270 atoms): 120 to 2,821 s each on 16 vCPUs (AMD EPYC).", "r²SCAN+rVV10 single point of a slab in our DFT code, 7 runs (126 to 270 atoms): 52 to 499 s each on 16 vCPUs (AMD EPYC, Intel Xeon)."]}